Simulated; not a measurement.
{"material": "Im-3m W(111) on P-3m1 La₂O₃(0001)", "family": "metals on semiconductors and insulators", "design": {"substrate": "La2O3", "film": "W", "fit": 1}, "method": "One abrupt interface between two stoichiometric slabs in vacuum, at 0 K, with the film strained to the substrate. Indices are on the axes of each space group's standard setting. Each crystal was relaxed beforehand in r²SCAN+rVV10 in VASP. The learned potential PET-MAD ranked its faces and endings, and with D3 chose the arrangement, and but for magnetic metals and some other magnets set the film's thinning and inner displacements and each slab's far face, which DFT holds as they are. r²SCAN+rVV10 in our DFT code (PAW, 480 eV, dipole correction) relaxed up to 6 Å on each side of the interface, and the same atoms of each slab alone, for up to three pairs of endings. The values are those of the pair with the highest work of separation less the cost of its two cuts, which is the potential's less what the bare slabs gain in DFT. Band edges are those of the unstrained bulk crystals in HSE06, plus any spin–orbit shift from r²SCAN in VASP, lined up by the atoms' potentials in each slab's middle, and followed to the interface along any field there.", "check_against_measurements": {"summary": "The barriers were compared with published measurements on 249 pairs, whatever face was measured and with a pair's two barriers related by its measured gap, and were 0.45 eV off for electrons and 0.53 for holes (root mean square), with the largest misses on wide gaps. Their differences between two substrates under one metal beat predicting none, though for electrons only narrowly without the gaps of over 5 eV, but those between two metals on one substrate didn't: they were 0.44 eV off against 0.38, though 70% of those measured at 0.2 eV or more had the right sign. The works were compared with those of 62 pairs, mostly from liquid drops on ceramics or glass and then raised by 28% (the median by which the solid metals' calculated surface energies exceed their liquids' measured surface tensions), and were 0.76 J/m² too high on average, most of all on nitrides, SiC and diamond, and their differences were worse than predicting none (1.04 against 0.54 J/m²). The dipole is unchecked. Where two metals' barriers were calculated to differ by 0.65 eV or more, the measured difference was typically a third of that, so a ranking of metals is the calculation's, and may not hold in real contacts. The 25 electron barriers that were calculated at 0.6 eV or less, with 1.5 eV or more for holes, were 0.5 eV too low on average. About a fifth of the library was added after this comparison: most of its magnets, ordered alloys and semimetals, every crystal of over 24 atoms, and those with Pr, Nd or a noble gas. Eleven electron barriers with those metals, seven of them Cr's, were then 0.77 eV off, or 0.43 without Cr on BN, which was 2.2 eV too low. Three more were stopped unfinished.", "properties": {"electron barrier": {"bar": "missed, with an error in a change of substrate of 0.63 eV, against a bar of 0.40 and 1.31 for predicting no change", "least_change_taken_as_resolved": "0.65 eV"}, "hole barrier": {"bar": "missed, with an error in a change of substrate of 0.80 eV, against a bar of 0.40 and 1.71 for predicting no change", "least_change_taken_as_resolved": "0.8 eV"}}, "failed": {"a barrier's change between two metals on one substrate": "an error of 0.44 eV, against a bar of 0.40 and 0.38 for predicting no change", "work of separation": "an error in a change of 1.04 J/m², against a bar of 0.45 and 0.54 for predicting no change"}}, "known_limit": "Against measurements of liquid metals on crystals with a gap, this method's works of separation did worse than predicting no change. They are those of ideal, clean faces, and can be many times the measured ones, above all on diamond, SiC and nitrides.", "warnings": ["Nothing tests how far the two crystals would react in time, or whether this interface could be grown. Other faces, endings or oxygen contents can give very different values."], "substrate": {"formula": "La2O3", "space_group": "P-3m1", "lattice_lengths_A": [3.924, 3.924, 6.077], "face": "(0001)", "cells_in_the_ending": 1, "outer_planes_before_relaxing": "O, La at 0.7 Å, O at 2.1 Å", "on_the_relaxed_bare_face": "each element's outermost atom lies at a depth of 0.0 Å for O and 0.6 Å for La", "hse06_gap_eV": 5.27, "r2scan_rvv10_gap_without_spin_orbit_coupling_eV": 4.18, "spin_orbit_coupling_included": true, "bare_ionisation_energy_eV": 6.37, "bare_electron_affinity_eV": 1.09}, "film": {"formula": "W", "space_group": "Im-3m", "lattice_lengths_A": [3.159, 3.159, 3.159], "face": "(111)", "cells_in_the_ending": 1, "outer_planes_before_relaxing": "W, W at 0.9 Å, W at 1.8 Å, W at 2.7 Å", "note": "The lattice lengths are the unstrained crystal's, and the bare levels the strained film's.", "bare_work_function_eV": 4.23}, "fit": "3 cells of W(111) on 4 of La₂O₃(0001), with [11-2] along [11-20], in 53.3 Å² and 99 atoms; the film is strained by +1.4% and +1.4% in the plane and −0.9% along its normal", "values": {"electron_barrier_eV": 1.73, "hole_barrier_eV": 3.54, "work_of_separation_J_per_m2": 1.91, "shortest_distance_across_A": 1.96, "interface_dipole_eV": 1.4}, "standard_errors": {}, "definitions": {"electron_barrier_eV": "The substrate's conduction edge less the Fermi level.", "hole_barrier_eV": "The Fermi level less the substrate's valence edge.", "work_of_separation_J_per_m2": "The energy to part the interface into two relaxed slabs, with the film still strained.", "shortest_distance_across_A": "The shortest distance between an atom of the substrate and one of the film.", "interface_dipole_eV": "How far joining raises the film's levels against the substrate's, from where a common vacuum level puts them."}, "search": ["the learned potential PET-MAD, with D3's dispersion, relaxed 32 placings, and has a work of separation of 2.05 J/m² for this one", "La₂O₃ ends, before relaxing and in one cell of its face, in O, La at 0.7 Å, O at 2.1 Å"], "other_endings": [], "bonding": "shortest distance across 1.96 Å (W–O, the film's atom first); contacts within 1.17 times their covalent radii and 0.7 Å of both atoms' shortest: W–O 5.6 per nm² at 1.96 Å, W–La 7.5 per nm² at 3.51–4.26 Å", "structure": {"cell_A": [[7.848, 0.0, 0.0], [-3.924, 6.797, 0.0], [0.0, 0.0, 43.2]], "symbols": "O La O La O O La O La O O La O La O O La O La O O La O La O O La O La O O La O La O O La O La O O La O La O O La O La O O La O La O O La O La O W W W W W W W W W W W W W W W W W W W W W W W W W W W W W W W W W W W W W W W", "substrate_atoms": 60, "positions_from_the_learned_potential_A": [[-0.0, 2.26, 7.04], [1.96, 1.13, 7.66], [0.0, 0.01, 9.2], [-0.0, 2.26, 10.69], [1.96, 1.13, 11.37], [-0.0, 2.27, 13.13], [1.96, 1.13, 13.79], [0.0, 0.0, 15.28], [-0.0, 2.27, 16.77], [1.96, 1.13, 17.43], [0.01, 2.22, 19.32], [1.96, 1.13, 19.97], [7.32, 0.05, 21.42], [-0.27, 1.8, 23.03], [1.97, 1.13, 22.55], [-1.96, 5.66, 7.04], [-0.0, 4.53, 7.66], [-1.96, 3.4, 9.2], [-1.96, 5.66, 10.69], [0.0, 4.53, 11.37], [-1.96, 5.66, 13.13], [-0.0, 4.53, 13.79], [-1.96, 3.4, 15.28], [-1.96, 5.66, 16.77], [-0.0, 4.53, 17.43], [-1.92, 5.69, 19.32], [0.07, 4.52, 19.84], [5.88, 3.39, 21.86], [-1.42, 5.64, 23.02], [0.43, 3.93, 23.72], [3.92, 2.26, 7.04], [5.88, 1.13, 7.66], [3.93, 0.01, 9.2], [3.92, 2.26, 10.69], [5.89, 1.13, 11.37], [3.92, 2.27, 13.13], [5.89, 1.13, 13.79], [3.92, -0.0, 15.28], [3.92, 2.27, 16.77], [5.89, 1.13, 17.43], [3.88, 2.28, 19.32], [5.84, 1.08, 19.85], [0.23, 6.32, 21.43], [3.68, 2.74, 23.01], [5.14, 1.05, 23.73], [1.96, 5.66, 7.04], [3.92, 4.53, 7.66], [1.96, 3.4, 9.2], [1.96, 5.66, 10.69], [3.93, 4.53, 11.37], [1.96, 5.66, 13.13], [3.92, 4.53, 13.79], [1.96, 3.4, 15.28], [1.96, 5.66, 16.77], [3.92, 4.53, 17.43], [1.96, 5.66, 19.11], [3.9, 4.6, 19.85], [2.27, 3.83, 21.43], [1.96, 5.66, 22.98], [4.23, 5.23, 23.72], [4.58, 1.15, 36.16], [1.97, 1.14, 35.38], [-0.65, 5.68, 34.56], [0.66, 3.41, 33.66], [1.97, 1.15, 32.73], [-0.65, 5.68, 31.84], [4.58, 1.15, 30.92], [1.97, 1.15, 30.02], [-0.65, 5.68, 29.12], [4.6, 1.14, 28.26], [1.97, 1.14, 27.28], [-0.72, 5.72, 26.45], [4.71, 1.06, 25.63], [0.66, 3.41, 36.16], [-1.96, 3.41, 35.38], [-0.65, 1.15, 34.56], [-3.27, 5.68, 33.66], [-1.96, 3.41, 32.73], [-0.65, 1.15, 31.84], [0.66, 3.41, 30.92], [-1.96, 3.41, 30.02], [-0.65, 1.14, 29.12], [0.65, 3.42, 28.26], [-1.96, 3.41, 27.27], [-0.58, 1.18, 26.45], [0.67, 3.56, 25.63], [-3.27, 5.68, 36.16], [1.97, 5.68, 35.38], [3.28, 3.41, 34.56], [4.58, 1.15, 33.66], [1.97, 5.68, 32.73], [3.27, 3.41, 31.84], [-3.27, 5.68, 30.92], [1.97, 5.68, 30.01], [3.27, 3.41, 29.12], [4.57, 5.66, 28.26], [1.97, 5.67, 27.25], [3.27, 3.33, 26.45], [4.44, 5.61, 25.63]], "relaxed_positions_A": [[-0.0, 2.26, 7.04], [1.96, 1.13, 7.66], [0.0, 0.01, 9.2], [-0.0, 2.26, 10.69], [1.96, 1.13, 11.37], [0.0, 2.27, 13.13], [1.96, 1.13, 13.79], [0.0, 0.0, 15.28], [0.0, 2.27, 16.77], [1.96, 1.13, 17.43], [0.01, 2.22, 19.31], [1.96, 1.13, 20.01], [7.35, 0.01, 21.39], [-0.27, 1.78, 23.03], [1.97, 1.13, 22.54], [-1.96, 5.66, 7.04], [-0.0, 4.53, 7.66], [-1.96, 3.4, 9.2], [-1.96, 5.66, 10.69], [0.0, 4.53, 11.37], [-1.96, 5.66, 13.13], [0.0, 4.53, 13.79], [-1.96, 3.4, 15.28], [-1.96, 5.66, 16.77], [0.0, 4.53, 17.43], [-1.92, 5.7, 19.31], [0.08, 4.52, 19.87], [5.88, 3.4, 21.84], [-1.4, 5.65, 23.03], [0.48, 3.87, 23.74], [3.92, 2.26, 7.04], [5.88, 1.13, 7.66], [3.93, 0.01, 9.2], [3.92, 2.26, 10.69], [5.89, 1.13, 11.37], [3.92, 2.27, 13.13], [5.89, 1.13, 13.79], [3.92, 0.0, 15.28], [3.92, 2.27, 16.77], [5.89, 1.13, 17.43], [3.88, 2.28, 19.31], [5.83, 1.07, 19.87], [0.25, 6.36, 21.39], [3.66, 2.75, 23.02], [5.07, 1.05, 23.74], [1.96, 5.66, 7.04], [3.92, 4.53, 7.66], [1.96, 3.4, 9.2], [1.96, 5.66, 10.69], [3.93, 4.53, 11.37], [1.96, 5.66, 13.13], [3.92, 4.53, 13.79], [1.96, 3.4, 15.28], [1.96, 5.66, 16.77], [3.92, 4.53, 17.43], [1.96, 5.66, 19.09], [3.9, 4.61, 19.87], [2.22, 3.84, 21.39], [1.96, 5.66, 23.02], [4.26, 5.31, 23.74], [4.57, 1.13, 36.17], [1.96, 1.13, 35.38], [-0.65, 5.66, 34.56], [0.65, 3.4, 33.67], [1.96, 1.13, 32.73], [-0.66, 5.66, 31.84], [4.57, 1.13, 30.93], [1.96, 1.14, 30.01], [-0.66, 5.67, 29.13], [4.58, 1.13, 28.28], [1.96, 1.14, 27.25], [-0.7, 5.7, 26.46], [4.7, 1.07, 25.67], [0.65, 3.4, 36.17], [-1.96, 3.4, 35.38], [-0.65, 1.13, 34.56], [-3.27, 5.66, 33.67], [-1.97, 3.4, 32.73], [-0.66, 1.13, 31.84], [0.65, 3.4, 30.93], [-1.97, 3.4, 30.01], [-0.65, 1.14, 29.13], [0.65, 3.41, 28.28], [-1.96, 3.4, 27.27], [-0.61, 1.16, 26.46], [0.65, 3.54, 25.67], [-3.28, 5.66, 36.17], [1.96, 5.66, 35.38], [3.27, 3.4, 34.56], [4.58, 1.13, 33.67], [1.96, 5.66, 32.73], [3.27, 3.4, 31.84], [-3.27, 5.67, 30.93], [1.96, 5.67, 30.02], [3.27, 3.4, 29.12], [4.57, 5.66, 28.28], [1.96, 5.67, 27.28], [3.26, 3.36, 26.46], [4.46, 5.6, 25.67]], "largest_force_eV_per_A": 0.079}, "run_times": ["structure search with the learned potential PET-MAD and D3 (99 atoms): 138 s on 16 vCPUs (AMD EPYC).", "r²SCAN+rVV10 potentials and edges of a bulk crystal in our DFT code (5 atoms): 6 s on 16 vCPUs (AMD EPYC).", "HSE06 band edges of a bulk crystal in our DFT code (5 atoms): 7 s on 16 vCPUs (AMD EPYC).", "r²SCAN+rVV10 relaxation of a slab in our DFT code, 3 runs (39 to 99 atoms): 39 to 621 s each on 16 vCPUs (AMD EPYC).", "r²SCAN+rVV10 single point of a slab in our DFT code, 3 runs (39 to 99 atoms): 40 to 348 s each on 16 vCPUs (AMD EPYC)."]}